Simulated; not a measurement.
{"property": "how strain changes a point defect's energies", "host": "monoclinic HfO2", "formula": "HfO2", "defect": "Al on a site of Hf paired with Si on a site of Hf", "symbol": "Al_Hf–Si_Hf", "method": "Plane-wave PAW DFT, in a supercell of 144 sites with one k-point away from Γ, Gaussian smearing of 0.01 eV and no symmetry, at 0 K and without vibrations, dispersion or spin–orbit coupling. Each charge starts from its own lowest site, structure and spin, which a search of many sites, rebonded shapes and random moves had found in r²SCAN and HSE06, without strain and with an older build. HSE06 relaxed the atoms to 0.005 eV/Å without strain, and to 0.01 at each strain of the series. DD-r²SCAN and r²SCAN each moved the atoms again, without strain. Each method has its own lattice and elastic constants, and its cutoff's middle is 510 eV in HSE06, 570 eV in DD-r²SCAN and 570 eV in r²SCAN. DD-r²SCAN is a dielectric-dependent global hybrid on r²SCAN, whose 22.0% of exact exchange is the inverse of r²SCAN's optical permittivity. Each relaxed cell was searched for lower electronic states. A strained one starts from the unstrained structure and magnetic order, so another form may come lower under strain. Dipoles come from the stress less the perfect supercell's, averaged over the defect's own symmetry. Charged formation energies have Kumagai and Oba's correction, with r²SCAN's static permittivity and its slope in the strain. Their dipoles take the band edge's own slope, in place of the program's estimated offset.", "known_error": "Against measurements, and as a share of their mean size, HSE06 missed the volumes of 12 dopants in Si, Ge, GaAs and diamond by 20% on average, the pressure shifts of 16 levels in Si, Ge, GaAs and InP by 19%, and the traceless dipoles of 6 defects in Si and diamond by 26%, with every clear sign right. Most of those levels' shifts are largely the band's own. No other host was checked, and so no oxide or nitride.", "definitions": "Strain and stress are positive in tension. The conventional cell's a lies along x and its b in the plane of x and y, and tensors are listed as xx, yy, zz, yz, xz and xy. The elastic dipole is minus the formation energy's slope in the strain, with the atoms' chemical potentials fixed. The relaxation volume is that energy's slope in the pressure, where 1 Å³ is 6.24 meV/GPa. It's the crystal's change of volume at a fixed number of sites. An atom's listed neighbours are only its nearest, and may leave out bonds that are over about a tenth longer. A charged defect's values depend on where its electrons go, and have the Fermi level tied to the valence band's top unless they name the conduction band. Where a strain splits either edge, dipoles and slopes take its mean, while the series takes the highest valence state and the lowest conduction one. Under biaxial strain the crystal is a film on the named plane with a free face, and under uniaxial stress a bar along the named direction with free sides, both by linear elasticity. The values hold only for the printed form and its copies under the host's symmetry. Any form on an unlike site or along an unlike bond wasn't strained, though it can lie close in energy and have slopes of the other sign.", "notes": ["By the search it can also take the charge -3, 0, +1 and +2, at which it wasn't strained."], "host_crystal": {"space_group": "P2_1/c", "a_b_c_Å": {"HSE06": [5.127, 5.174, 5.302], "DD-r²SCAN": [5.102, 5.164, 5.274], "r²SCAN": [5.113, 5.182, 5.295]}, "β_in_HSE06_degrees": 99.6, "volume_per_atom_Å3": {"HSE06": 11.56, "DD-r²SCAN": 11.42, "r²SCAN": 11.53}, "bulk_modulus_GPa": {"HSE06": 209, "DD-r²SCAN": 202, "r²SCAN": 195}, "elastic_constants_in_HSE06_GPa": {"C11": 358, "C12": 180, "C13": 107, "C15": 45, "C22": 421, "C23": 174, "C25": -9, "C33": 305, "C35": 2, "C44": 97, "C46": -11, "C55": 101, "C66": 141}, "band_gap_eV": {"HSE06": 5.72, "DD-r²SCAN": 6.59, "r²SCAN": 4.59}, "gap_under_pressure_meV_per_GPa": {"HSE06": 0.4, "DD-r²SCAN": 7.8, "r²SCAN": 5.4}, "dipole_to_add_per_unit_charge_for_the_conduction_band_in_HSE06_eV": [0.9, 1.7, -2.1, 0.0, -2.7, 0.0]}, "states": [{"charge": -1, "net_spin_μB": 0, "structure_in_HSE06": {"point_group_within_0.1_Å": "1", "in_words": "One Al has 6 O at 1.85 to 2.01 Å, and lies 0.34 Å from a site of Hf, which in the perfect crystal has 7 neighbours at a mean 2.15 Å. One Si has 4 O at 1.65 to 1.68 Å, and lies 0.74 Å from a site of Hf, which in the perfect crystal has 7 neighbours at a mean 2.15 Å. The host's other largest moves are O by 0.66 Å, O by 0.40 Å, O by 0.37 Å and O by 0.31 Å.", "nearest_atoms_Å": ["Al -0.36 -0.94 1.22", "Si 0.36 0.94 -1.22", "O 1.04 -0.10 -2.31", "O -1.28 0.68 -1.12", "O 0.73 0.47 0.31", "O 1.41 2.24 -1.28", "O 1.21 -1.93 1.33", "O 0.30 -0.14 2.85", "O -1.48 -2.28 2.18", "O -1.11 -1.94 -0.34", "O -1.88 0.27 1.74", "O -1.26 0.19 -3.61"]}, "Bader_charges_and_volumes_in_HSE06": "Al +2.59 e and 3.4 Å³; Si +3.28 e and 3.1 Å³; the perfect host's Hf +2.77 e and 9.8 Å³; the perfect host's O -1.39 e and 12.5 Å³", "elastic_dipole_eV": {"HSE06": [-10.9, -14.5, 1.6, -0.7, 4.5, -6.7], "DD-r²SCAN": [-10.6, -16.6, 3.7, -1.0, 4.4, -6.9], "r²SCAN": [-9.8, -15.6, 3.6, -0.7, 4.4, -6.7]}, "relaxation_volume_Å3": {"HSE06": -4.8, "DD-r²SCAN": -3.5, "r²SCAN": -3.5}, "relaxation_volume_with_the_Fermi_level_at_the_conduction_band_Å3": {"HSE06": -4.8, "DD-r²SCAN": -4.8, "r²SCAN": -4.4}, "slopes_of_the_formation_energy": {"meV_per_%_of_biaxial_strain": {"(0 0 1)": {"HSE06": 284, "DD-r²SCAN": 320, "r²SCAN": 302}}, "meV_per_%_of_strain_under_uniaxial_stress": {"[1 0 0]": {"HSE06": 77, "DD-r²SCAN": 63, "r²SCAN": 62}}}}], "agreement_of_the_methods": "Each of the defect's volumes and slopes has 3 methods. Of the 4 that aren't close to zero, they agree on every sign, and their range is a median 15% of the largest size.", "series_in_HSE06": {"hydrostatic_pressure": {"volume_change_%": [-1.5, 0.0, 1.5], "pressure_GPa": [3.05, 0.0, -3.16], "band_gap_eV": [5.732, 5.718, 5.723], "charge_-1": {"change_in_formation_energy_meV": [-87, 0, 98], "mean_distance_from_Al_to_its_6_nearest_O_Å": [1.955, 1.963, 1.971], "mean_distance_from_Si_to_its_4_nearest_O_Å": [1.658, 1.659, 1.659]}}, "biaxial_strain_on_(0 0 1)": {"strain_%": [-2.0, -1.0, 0.0, 1.0, 2.0], "stress_GPa": [-8.91, -4.41, 0.0, 4.24, 8.28], "volume_change_per_unit_strain": 1.08, "band_gap_eV": [5.882, 5.782, 5.718, 5.67, 5.63], "rise_of_the_valence_top_beyond_its_mean_slope_meV": [-37, -8, 0, -7, -28], "charge_-1": {"change_in_formation_energy_meV": [-694, -321, 0, 254, 427], "mean_distance_from_Al_to_its_6_nearest_O_Å": [1.944, 1.954, 1.963, 1.971, 1.978], "mean_distance_from_Si_to_its_4_nearest_O_Å": [1.657, 1.658, 1.659, 1.657, 1.655]}}, "uniaxial_stress_along_[1 0 0]": {"strain_%": [-1.0, 0.0, 1.0], "stress_GPa": [-2.48, 0.0, 2.59], "volume_change_per_unit_strain": 0.49, "band_gap_eV": [5.737, 5.718, 5.7], "charge_-1": {"change_in_formation_energy_meV": [-75, 0, 80], "mean_distance_from_Al_to_its_6_nearest_O_Å": [1.96, 1.963, 1.967], "mean_distance_from_Si_to_its_4_nearest_O_Å": [1.658, 1.659, 1.659]}}}, "run_times": ["HSE06 relaxation and search for lower states of the perfect supercell, in the DFT code (144 atoms): 42 s on one H200.", "HSE06 relaxation and search for lower states, in the DFT code (144 atoms): 43 s on one H100.", "HSE06 relaxations and searches for lower states under strain of the perfect supercell, in the DFT code, 2 runs (144 atoms): 76 to 92 s each on one H200.", "HSE06 relaxations and searches for lower states under strain of the perfect supercell, in the DFT code (144 atoms): 138 s on one H100.", "HSE06 relaxations and searches for lower states under strain, in the DFT code (144 atoms): 318 s on one H100.", "DD-r²SCAN relaxation and search for lower states of the perfect supercell, in the DFT code (144 atoms): 56 s on one H200.", "DD-r²SCAN relaxation and search for lower states, in the DFT code (144 atoms): 57 s on one H100.", "r²SCAN relaxation and search for lower states of the perfect supercell, in the DFT code (144 atoms): 178 s on 16 vCPUs (AMD EPYC).", "r²SCAN relaxation and search for lower states, in the DFT code (144 atoms): 294 s on 16 vCPUs (AMD EPYC 9755)."]}